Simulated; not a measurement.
{"title": "Diffusion of W through MoSi₂, as an interstitial", "series": ["Guests in MoSi₂, between the sites", "W in silicides, between the sites"], "method": "Plane-wave PAW DFT in our DFT code, in a neutral periodic cell of the ideal crystal, of fixed size, at 0 K, with no zero-point energy or spin–orbit coupling. The learned potential PET-OMat-S 1.0 proposed starting structures, and gives none of the values. r²SCAN relaxed them with quicker settings: a 2×2×2 k-mesh, a smearing of 0.2 eV, coarser grids, larger cores for a host's late metals, and plane waves that fade out around 390 eV. r²SCAN's energies are single points at those structures, on a 5×5×5 mesh (interpolated from a coarser one) with that cutoff at 450 eV and a search for lower electronic and magnetic states, and are extrapolated from a smearing of 0.1 eV to none. PBEsol, RPBE and optB86b-vdW gave single points on the coarse mesh, with spin only where r²SCAN has moments and with those structures stretched to each one's own lattice, and take r²SCAN's correction for the mesh.", "search": "The potential found 14 forms and tried 75 paths between them. r²SCAN then made 19 relaxations, screened the saddles that could matter by single points, and made 14 climbing-image elastic bands, from bent starts. No saddle's vibrations were calculated. The search lets the guest push out a host atom that stays near, but adds no other defect to the ideal crystal. This is diffusion through the perfect lattice, while in a real film grain boundaries are often much faster.", "definitions": "The migration barrier is the highest saddle of the lowest path found on which the guest can travel without end, over the defect's lowest form. The highest saddle over the guest's own element is the solution energy plus the barrier. The guest comes from body-centred cubic W. A relaxation volume is by how much the defect would swell the crystal at a fixed shape (which the bulk modulus also assumes), and directions are on the conventional cell's three axes.", "known_errors": "Interstitials' barriers in compounds haven't been checked against measurements. In tests, a final mesh 1.6 times as dense moved 9 barriers by 0.01 eV on average (0.4% of their size, and 0.03 eV at most), and 21 vacancies' formation energies by 0.03 eV on average (1.4% of their size, and 0.13 eV at most). Cells of twice the size moved 14 barriers by 0.09 eV on average (3.0% of their size, and 0.39 eV at most), and 12 vacancies' formation energies by 0.07 eV on average (2.3% of their size, and 0.29 eV at most). VASP in our DFT code's place moved 7 barriers by 0.01 eV on average (0.3% of their size, and 0.02 eV at most), and 4 vacancies' formation energies by 0.01 eV on average (0.3% of their size, and 0.02 eV at most). The search can miss a lower path or form. Of 53 routes that a test searched again, twice as hard and with other potentials, 4 ended with a saddle or a resting form over 0.1 eV lower, and 2 with one that much higher, by up to 23% of the barrier. ", "host": {"name": "MoSi₂", "structure": "tetragonal MoSi₂ type", "space_group": "I4/mmm (139)", "r²SCAN lattice constants, Å": [3.202, 3.202, 7.819], "r²SCAN bulk modulus, GPa": 219, "supercell": "192 sites, at least 15.01 Å from their images", "formation energy, eV per atom": {"r²SCAN": -0.47, "PBEsol": -0.6, "RPBE": -0.46, "optB86b-vdW": -0.46}, "r²SCAN mean Bader charges, e": {"Mo": 0.15, "Si": -0.08}, "r²SCAN chemical potentials, in eV from the pure elements'": {"Mo-rich": {"Mo": 0.0, "Si": -0.71}, "Si-rich": {"Mo": -1.41, "Si": 0.0}}}, "values": {"migration barrier, eV": {"r²SCAN": 1.48, "PBEsol": 1.29, "RPBE": 1.36, "optB86b-vdW": 1.35}, "solution energy, eV": {"r²SCAN": 7.97, "PBEsol": 7.95, "RPBE": 7.49, "optB86b-vdW": 7.52}, "highest saddle over the guest's own element, eV": {"r²SCAN": 9.45, "PBEsol": 9.24, "RPBE": 8.85, "optB86b-vdW": 8.86}, "directions": "That barrier is for travel within the (0 0 1) plane or any equivalent.", "migration barrier in all three dimensions, eV": {"r²SCAN": 2.98, "PBEsol": 2.68, "RPBE": 2.59, "optB86b-vdW": 2.58}, "with the guest never resting on a host atom's site": {"lowest such form over the lowest of all, eV": {"r²SCAN": 0.1, "PBEsol": 0.09, "RPBE": 0.09, "optB86b-vdW": 0.08}, "migration barrier from that form, eV": {"r²SCAN": 1.39, "PBEsol": 1.2, "RPBE": 1.27, "optB86b-vdW": 1.27}}, "agreement": "r²SCAN, PBEsol, RPBE and optB86b-vdW put the migration barrier from 1.29 to 1.48 eV, a spread of 13% of r²SCAN's value."}, "rates": {"about": "Each is log₁₀ of a rate in s⁻¹, as ν exp(−E/kT) with that functional's energy. ν is 4 THz, the frequency in a sine-shaped well of the limiting hop's r²SCAN height, length and mass. That leaves out the entropy and the number of equivalent hops, which can add two or more decades, and an error of 0.1 eV is 0.75 decades at 400 °C.", "one interstitial's passages over the highest saddle": {"100 °C": {"r²SCAN": -7.5, "PBEsol": -4.9, "RPBE": -5.8, "optB86b-vdW": -5.6}, "400 °C": {"r²SCAN": 1.5, "PBEsol": 2.9, "RPBE": 2.4, "optB86b-vdW": 2.5}, "800 °C": {"r²SCAN": 5.6, "PBEsol": 6.5, "RPBE": 6.2, "optB86b-vdW": 6.3}}}, "the lowest form, in r²SCAN": {"form": "The guest is on a site of Mo, 0.26 Å from its centre. Empty or shared site: Si (2.9 Å from the guest). An atom of Mo (2.5 Å from the guest) lies off the sites, 2.36 Å from an atom of Si. An atom of Si (4.1 Å from the guest) lies off the sites, 2.19 Å from an atom of Si.", "guest's nearest atoms' distances, Å": {"Si": [2.46, 2.52, 2.53, 2.54, 2.62, 2.64, 2.7, 2.78, 2.84], "Mo": [2.48, 3.05, 3.13]}, "guest's moment, μB": 0.0, "relaxation volume, Å³": 28.2, "atoms around the guest (x y z from it, Å)": "Si 1.46 -1.56 -1.22; Mo -1.82 0.76 1.50; Si 1.42 1.70 -1.19; Si -0.18 0.07 -2.52; Si 1.46 -1.54 1.39; Si 1.47 1.67 1.38; Si -1.81 -1.50 -1.21; Si -1.81 1.66 -1.12; Si -1.81 -1.64 1.33; Si 0.02 0.11 2.84; Mo 3.05 0.09 0.12; Mo -0.19 -3.12 0.11; Mo -0.18 3.30 0.16"}, "the highest saddle, in r²SCAN": {"on a hop in which": "an atom of Si moves 1.92 Å and the guest moves 1.35 Å", "guest's nearest atoms' distances, Å": {"Si": [2.15, 2.15, 2.6, 2.62, 2.66, 2.69], "Mo": [2.47, 2.52]}, "guest's Bader charge, e": -0.95, "guest's Bader volume, Å³": 16.7, "guest's moment, μB": 0.0, "relaxation volume, Å³": 29.3, "atoms around the guest (x y z from it, Å)": "Si -1.35 1.43 0.87; Si 1.61 -1.27 -0.65; Mo -0.92 0.97 -2.08; Mo 0.95 -0.90 2.15; Si -2.41 -0.72 -0.65; Si -0.73 -2.40 0.74; Si 0.78 2.46 -0.65; Si 2.45 0.82 0.75; Mo -0.69 -2.35 -1.91; Mo -2.36 -0.69 2.01; Mo 2.42 0.77 -1.91; Mo 0.75 2.41 2.00; Si 0.82 -0.75 -3.20"}, "path": {"about": "Energies here are r²SCAN's with the quicker settings, over form A, which is the lowest with the final ones. These hops can be repeated without end, and each round advances the guest by 2.26 Å along [1 -1 0] on average.", "forms": {"A": {"energy, eV": 0.0, "form": "The guest is on a site of Mo, 0.26 Å from its centre. Empty or shared site: Si (2.9 Å from the guest). An atom of Mo (2.5 Å from the guest) lies off the sites, 2.36 Å from an atom of Si. An atom of Si (4.1 Å from the guest) lies off the sites, 2.19 Å from an atom of Si."}, "B": {"energy, eV": 0.09, "form": "The guest lies off the sites, 0.95 Å from the nearest. Empty or shared site: Si (1.0 Å from the guest). An atom of Si (2.4 Å from the guest) lies off the sites, 2.19 Å from an atom of Si."}}, "hops": [{"from": "B", "to": "B", "in which": "an atom of Si moves 1.92 Å and the guest moves 1.35 Å", "top, eV": 1.51}, {"from": "B", "to": "B", "in which": "an atom of Si moves 1.37 Å, an atom of Si moves 1.37 Å and the guest moves 1.29 Å", "top, eV": 0.82}]}, "run_times": ["r²SCAN relaxation of the perfect supercell, in our DFT code (192 atoms): 129 s on 16 vCPUs (AMD EPYC).", "r²SCAN single points at the full cutoff, on the fine mesh with a search for lower electronic states, and on the coarse mesh, in our DFT code, 7 runs (192 to 193 atoms): 686 to 1,047 s each on 32 vCPUs (AMD EPYC, Intel Xeon).", "single points in PBEsol, RPBE, optB86b-vdW, in our DFT code, 2 runs (192 to 193 atoms): 216 to 1,502 s each on 8 vCPUs (AMD EPYC).", "relaxations of a reference crystal or molecule in each functional, in our DFT code, 8 runs (1 to 8 atoms): 5 to 59 s each on 8 vCPUs (AMD EPYC).", "a search for forms and paths with the learned potential PET-OMat-S 1.0, which only proposes structures (193 atoms): 2,165 s on 8 vCPUs (AMD EPYC).", "a stretch of the search for the lowest path, which is many r²SCAN relaxations and elastic bands, in our DFT code, 9 runs (193 atoms): 3 to 4,756 s each on 16 vCPUs (AMD EPYC)."]}